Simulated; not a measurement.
{"formula": "BaGa2O4", "space_group": "Cmc2_1", "property": "effective masses", "method": {"name": "r²SCAN without spin–orbit coupling or phonons, as the bare bands' conductivity masses, averaged over each edge's carriers at 300 K", "program": "The DFT code and BoltzTraP2 26.3.1"}, "notes": ["A carrier's mass is the harmonic mean over directions.", "The distance to the next band is the least at one k-point, among the states within 0.1 eV of the edge.", "Coordinates of k are in the reciprocal axes of the conventional cell.", "The remaining notes are on the crystal's structure and ground state.", "The gap in r²SCAN is typically 20 to 30% too narrow, by our tests."], "caution": "Some of these results are doubtful; see the notes after them.", "values": {"electron_mass_mₑ": 0.38, "electron_masses_by_direction_mₑ": {"along c": 0.36, "along b": 0.37, "along a": 0.41}, "electron_density_of_states_mass_mₑ": 0.38, "effective_density_of_conduction_states_at_300_K_per_cm3": 5.8e+18, "conduction_bottom_at": "Γ", "distance_to_the_next_conduction_band_eV": 1.95, "hole_mass_mₑ": 23, "hole_masses_by_direction_mₑ": {"along a": 15, "along c": 23, "along b": 46}, "hole_density_of_states_mass_mₑ": 22, "effective_density_of_valence_states_at_300_K_per_cm3": 2.6e+21, "valence_top_at": "zone-boundary point k = (0.5, 0.5, 0)", "distance_to_the_next_valence_band_eV": 0.0}, "structure": {"cell": {"a": 8.51, "b": 18.835, "c": 5.336}, "sites": [["Ba", "4a", 0, 0.1195, 0], ["Ba", "4a", 0, 0.37, 0.4641], ["Ga", "8b", 0.2042, 0.2102, 0.4728], ["Ga", "8b", 0.216, 0.0442, 0.4936], ["O", "4a", 0, 0.0526, 0.4846], ["O", "4a", 0, 0.2205, 0.3655], ["O", "8b", 0.21, 0.3732, 0.8516], ["O", "8b", 0.2116, 0.2107, 0.818], ["O", "8b", 0.2244, 0.4635, 0.3241]], "relaxed_in": "r²SCAN", "starting_structure": "a guess, made by putting other elements into another crystal's structure, and relaxing or resizing it with learned potentials"}, "ground_state": {"method": "r²SCAN", "program": "dft", "energy_above_hull_meV_per_atom": 0, "magnetic_order": "none"}, "notes_on_the_results": {"notes": ["The valence band comes within 0.02 eV of its top at Γ too."], "on_the_method": {"known_error": "We have no test on bands as narrow as its holes', whose masses depend strongly on the functional, and whose real carriers often hop as small polarons, while in our tests the electrons' masses of 12 semiconductors were 8% off HSE06's."}}, "run_times": {"this_property": ["r²SCAN single point with band energies, 6 runs (28 atoms, 24 k-points): from 21 s (bands at 30 k-points) to 2.3 min (bands at 320 k-points) on 16 vCPUs (AMD EPYC), summing to 7.3 min.", "r²SCAN single point with band energies (28 atoms, 24 k-points, bands at 1 k-point): 24 s on 4 vCPUs (AMD EPYC).", "BoltzTraP2, band interpolation and Boltzmann transport (28 atoms, 13 bands, 281 irreducible k-points): 16 s on 4 vCPUs (AMD EPYC).", "Together these used 2.0 vCPU-hours."]}}